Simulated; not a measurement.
{"material": "Pca2₁ HfO₂(210) on R-3 CaPtF₆(01-12)", "family": "junctions of semiconductors and insulators", "design": {"substrate": "CaPtF6", "film": "HfO2 Pca2_1", "fit": 1}, "method": "One abrupt interface between two stoichiometric slabs in vacuum, at 0 K, with the film strained to the substrate. Indices are on the axes of each space group's standard setting. Each crystal was relaxed beforehand in r²SCAN+rVV10 in VASP. The learned potential PET-MAD ranked its faces and endings, and with D3 chose the arrangement, and but for magnetic metals and some other magnets set the film's thinning and inner displacements and each slab's far face, which DFT holds as they are. r²SCAN+rVV10 in our DFT code (PAW, 480 eV, dipole correction) relaxed up to 6 Å on each side of the interface, and the same atoms of each slab alone, for up to three pairs of endings. The values are those of the pair with the highest work of separation less the cost of its two cuts, which is the potential's less what the bare slabs gain in DFT. Band edges are those of the unstrained bulk crystals in HSE06, plus any spin–orbit shift from r²SCAN in VASP, lined up by the atoms' potentials in each slab's middle, and followed to the interface along any field there.", "check_against_measurements": {"summary": "The valence offsets were compared with published measurements on 103 pairs, whatever face was measured, and the conduction offsets on 40, many of them derived from measured gaps. They were 0.91 and 0.93 eV off (root mean square). Half of the valence offsets were within 0.38 eV, but 19 missed by over 1 eV, and the worst by 3.9 eV. Sorted afterwards, those with a face that is said to be made neutral by a partly filled plane, or with a warning of a field, did no better than predicting no change, and those with a gap of over 6 eV were about 1.2 eV off. The work and the dipole are unchecked. About a fifth of the library was added after this comparison: most of its magnets, ordered alloys and semimetals, every crystal of over 24 atoms, and those with Pr, Nd or a noble gas.", "properties": {"valence offset": {"bar": "missed, with a mean error in a change of 0.92 eV, against a bar of 0.35 and 1.76 for predicting no change", "least_change_taken_as_resolved": "0.95 eV"}, "conduction offset": {"bar": "missed, with a mean error in a change of 0.70 eV, against a bar of 0.35 and 1.42 for predicting no change", "least_change_taken_as_resolved": "0.95 eV"}}}, "known_limit": "Our DFT code often warns that a k-mesh, which is shifted off Γ, lacks the crystal's symmetry. For 107 bulk crystals with that warning, the HSE06 gaps were within 0.1 eV of VASP's. Its effect on the slabs is untested.", "warnings": ["Nothing tests how far the two crystals would react in time, or whether this interface could be grown. Other faces, endings or oxygen contents can give very different values."], "substrate": {"formula": "CaPtF6", "space_group": "R-3", "lattice_lengths_A": [5.068, 5.068, 14.946], "face": "(01-12)", "cells_in_the_ending": 1, "outer_planes_before_relaxing": "F, F₂ at 1.1 Å, CaPt at 1.7 Å, F₂ at 2.4 Å", "on_the_relaxed_bare_face": "each element's outermost atom lies at a depth of 0.0 Å for F, 1.7 Å for Pt and 1.7 Å for Ca", "hse06_gap_eV": 4.65, "r2scan_rvv10_gap_without_spin_orbit_coupling_eV": 3.16, "spin_orbit_coupling_included": true, "bare_ionisation_energy_eV": 9.14, "bare_electron_affinity_eV": 4.49}, "film": {"formula": "HfO2", "space_group": "Pca2_1", "lattice_lengths_A": [5.223, 5.015, 5.037], "face": "(210)", "cells_in_the_ending": 1, "outer_planes_before_relaxing": "HfO, HfO at 0.3 Å, O₃ at 0.7 Å, O₂ at 1.1 Å", "on_the_relaxed_bare_face": "each element's outermost atom lies at a depth of 0.0 Å for O and 0.6 Å for Hf", "note": "The lattice lengths are the unstrained crystal's, and the bare levels the strained film's.", "hse06_gap_eV": 6.04, "r2scan_rvv10_gap_without_spin_orbit_coupling_eV": 4.95, "spin_orbit_coupling_included": true, "bare_ionisation_energy_eV": 7.81, "bare_electron_affinity_eV": 1.77}, "fit": "1 cell of HfO₂(210) on 2 of CaPtF₆(01-12), with [001] along [2-1-10], in 58.6 Å² and 176 atoms; the film is strained by +2.2% and +0.6% in the plane and −0.8% along its normal", "values": {"valence_offset_eV": 1.01, "conduction_offset_eV": 2.4, "work_of_separation_J_per_m2": 1.07, "shortest_distance_across_A": 2.11, "interface_dipole_eV": -0.32, "alignment": "staggered (type II), with the lower conduction edge in CaPtF₆ and the higher valence edge in HfO₂"}, "standard_errors": {}, "definitions": {"valence_offset_eV": "The film's valence edge less the substrate's.", "conduction_offset_eV": "The film's conduction edge less the substrate's.", "work_of_separation_J_per_m2": "The energy to part the interface into two relaxed slabs, with the film still strained.", "shortest_distance_across_A": "The shortest distance between an atom of the substrate and one of the film.", "interface_dipole_eV": "How far joining raises the film's levels against the substrate's, from where a common vacuum level puts them."}, "search": ["the learned potential PET-MAD, with D3's dispersion, relaxed 32 placings, and has a work of separation of 1.23 J/m² for this one", "CaPtF₆ ends, before relaxing and in one cell of its face, in F, F₂ at 1.1 Å, CaPt at 1.7 Å, F₂ at 2.4 Å", "HfO₂ ends, before relaxing and in one cell of its face, in HfO, HfO at 0.3 Å, O₃ at 0.7 Å, O₂ at 1.1 Å"], "other_endings": [], "bonding": "shortest distance across 2.11 Å (Hf–F, the film's atom first); contacts within 1.17 times their covalent radii and 0.7 Å of both atoms' shortest: Hf–F 5.1 per nm² at 2.11–2.42 Å, O–Ca 3.4 per nm² at 2.31–2.34 Å", "structure": {"cell_A": [[5.068, 0.0, 0.0], [0.0, 11.555, 0.0], [0.0, 0.0, 50.4]], "symbols": "F F F Ca Pt F F F F F F Ca Pt F F F F F F Ca Pt F F F F F F Ca Pt F F F F F F Ca Pt F F F F F F Ca Pt F F F F F F Ca Pt F F F F F F Ca Pt F F F F F F Ca Pt F F F F F F Ca Pt F F F O Hf Hf O O O O O O Hf Hf O O Hf Hf O O O O O O Hf Hf O O Hf Hf O O O O O O Hf Hf O O Hf Hf O O O O O O Hf Hf O O Hf Hf O O O O O O Hf Hf O O Hf Hf O O O O O O Hf Hf O O Hf Hf O O O O O O Hf Hf O O Hf Hf O O O O O O Hf Hf O", "substrate_atoms": 80, "positions_from_the_learned_potential_A": [[3.46, 0.22, 6.56], [1.07, 0.81, 7.63], [1.88, 3.91, 7.57], [0.14, 2.68, 8.35], [2.62, 5.6, 8.22], [3.35, 1.51, 8.86], [4.18, 4.61, 8.8], [1.78, 5.18, 9.96], [0.89, 2.33, 10.38], [3.52, 2.97, 11.42], [4.36, 0.3, 11.46], [2.53, 4.89, 12.08], [0.0, 2.0, 12.08], [0.71, 3.7, 12.7], [1.56, 1.04, 12.74], [4.21, 1.67, 13.8], [3.39, 4.55, 14.15], [0.97, 5.18, 15.21], [1.83, 2.52, 15.25], [0.0, 1.33, 15.87], [2.53, 4.22, 15.87], [3.24, 0.15, 16.48], [4.1, 3.27, 16.52], [1.68, 3.89, 17.58], [0.86, 1.0, 17.93], [3.5, 1.62, 18.99], [4.36, 4.74, 19.03], [2.53, 3.55, 19.57], [0.01, 0.66, 19.65], [0.72, 2.37, 20.25], [1.56, 5.47, 20.29], [4.28, 0.32, 21.4], [3.3, 3.47, 21.74], [0.79, 3.69, 22.79], [1.8, 1.08, 22.52], [5.01, 11.46, 23.54], [2.42, 2.76, 23.28], [3.0, 4.46, 24.09], [4.06, 1.9, 23.83], [1.51, 1.88, 24.8], [3.46, 6.0, 6.56], [1.07, 6.59, 7.63], [1.88, 9.69, 7.57], [0.14, 8.46, 8.35], [2.62, 11.38, 8.22], [3.35, 7.29, 8.86], [4.18, 10.38, 8.8], [1.78, 10.96, 9.96], [0.89, 8.1, 10.38], [3.52, 8.74, 11.42], [4.36, 6.08, 11.46], [2.53, 10.67, 12.08], [0.0, 7.78, 12.08], [0.71, 9.48, 12.7], [1.56, 6.82, 12.74], [4.21, 7.44, 13.8], [3.39, 10.33, 14.15], [0.97, 10.95, 15.21], [1.83, 8.29, 15.25], [0.0, 7.11, 15.87], [2.53, 10.0, 15.87], [3.24, 5.93, 16.48], [4.1, 9.04, 16.52], [1.68, 9.67, 17.58], [0.86, 6.78, 17.93], [3.5, 7.4, 18.99], [4.36, 10.52, 19.03], [2.53, 9.33, 19.59], [0.01, 6.44, 19.65], [0.72, 8.14, 20.27], [1.56, 11.24, 20.26], [4.27, 6.15, 21.42], [3.22, 9.22, 21.75], [0.83, 9.43, 22.9], [1.8, 6.85, 22.71], [4.99, 5.62, 23.5], [2.47, 8.54, 23.4], [3.1, 10.23, 24.16], [4.13, 7.71, 24.11], [1.89, 7.71, 25.06], [2.07, 3.43, 43.84], [3.22, 2.08, 43.02], [1.29, 7.79, 43.18], [2.29, 9.35, 43.83], [2.5, 6.17, 43.1], [0.04, 6.06, 42.92], [2.1, 0.43, 42.91], [4.6, 0.41, 42.82], [4.6, 8.55, 42.52], [3.44, 10.31, 42.5], [1.27, 4.53, 42.37], [4.63, 3.26, 42.18], [2.07, 8.01, 41.38], [3.78, 6.64, 41.51], [0.95, 0.66, 41.23], [2.14, 2.57, 41.35], [2.3, 10.57, 40.82], [4.86, 10.54, 40.6], [2.49, 5.12, 40.7], [5.02, 5.09, 40.49], [4.37, 1.47, 40.18], [3.77, 3.42, 40.17], [1.09, 9.0, 39.85], [4.46, 7.78, 39.89], [1.83, 0.88, 39.19], [3.6, 11.31, 39.11], [1.18, 5.35, 38.83], [1.89, 7.25, 38.83], [2.42, 3.59, 38.53], [4.96, 3.51, 38.37], [2.42, 9.7, 38.36], [4.95, 9.62, 38.19], [4.41, 5.97, 37.9], [3.7, 7.89, 37.9], [1.15, 1.97, 37.6], [4.42, 0.81, 37.59], [1.89, 5.4, 36.84], [3.69, 4.24, 36.82], [1.16, 9.87, 36.52], [1.88, 0.24, 36.52], [2.42, 8.14, 36.23], [4.96, 8.06, 36.07], [2.42, 2.69, 36.06], [4.95, 2.61, 35.9], [4.41, 10.51, 35.6], [3.7, 0.88, 35.6], [1.15, 6.51, 35.3], [4.42, 5.35, 35.29], [1.89, 9.95, 34.54], [3.69, 8.78, 34.53], [1.16, 2.86, 34.23], [1.88, 4.78, 34.22], [2.42, 1.13, 33.93], [4.96, 1.05, 33.77], [2.42, 7.24, 33.76], [4.95, 7.16, 33.6], [4.41, 3.5, 33.3], [3.7, 5.43, 33.3], [1.15, 11.06, 33.0], [4.42, 9.9, 32.99], [1.89, 2.94, 32.24], [3.69, 1.77, 32.23], [1.16, 7.4, 31.93], [1.88, 9.33, 31.93], [2.42, 5.67, 31.63], [4.96, 5.59, 31.47], [2.42, 0.23, 31.46], [4.96, 0.12, 31.26], [4.44, 8.05, 30.95], [3.7, 9.95, 30.97], [1.08, 4.0, 30.71], [4.38, 2.83, 30.66], [1.94, 7.52, 29.95], [3.64, 6.31, 29.92], [1.23, 0.33, 29.62], [1.85, 2.27, 29.66], [2.48, 10.24, 29.35], [5.02, 10.14, 29.11], [2.36, 4.75, 29.27], [4.85, 4.67, 29.03], [4.67, 1.14, 28.44], [3.5, 3.05, 28.61], [1.21, 8.59, 28.3], [4.65, 7.16, 28.31], [2.13, 0.53, 27.63], [3.82, 10.76, 27.46], [0.9, 5.03, 27.36], [2.14, 6.69, 27.39], [2.07, 3.39, 27.09], [4.64, 3.3, 26.92], [2.59, 9.23, 27.01], [5.01, 9.1, 26.71], [4.89, 5.9, 25.88], [3.76, 7.52, 26.44], [0.75, 1.71, 26.73], [4.71, 0.21, 25.94]], "relaxed_positions_A": [[3.46, 0.22, 6.56], [1.07, 0.81, 7.63], [1.88, 3.91, 7.57], [0.14, 2.68, 8.35], [2.62, 5.6, 8.22], [3.35, 1.51, 8.86], [4.18, 4.61, 8.8], [1.78, 5.18, 9.96], [0.89, 2.33, 10.38], [3.52, 2.97, 11.42], [4.36, 0.3, 11.46], [2.53, 4.89, 12.08], [0.0, 2.0, 12.08], [0.71, 3.7, 12.7], [1.56, 1.04, 12.74], [4.21, 1.67, 13.8], [3.39, 4.55, 14.15], [0.97, 5.18, 15.21], [1.83, 2.52, 15.25], [0.0, 1.33, 15.87], [2.53, 4.22, 15.87], [3.24, 0.15, 16.48], [4.1, 3.27, 16.52], [1.68, 3.89, 17.58], [0.86, 1.0, 17.93], [3.5, 1.62, 18.99], [4.36, 4.74, 19.03], [2.53, 3.55, 19.59], [0.0, 0.66, 19.65], [0.71, 2.37, 20.24], [1.56, 5.48, 20.27], [4.29, 0.32, 21.4], [3.3, 3.42, 21.69], [0.79, 3.72, 22.74], [1.77, 1.09, 22.52], [5.03, 11.46, 23.62], [2.4, 2.77, 23.25], [3.0, 4.46, 24.03], [4.02, 1.89, 23.8], [1.47, 1.96, 24.78], [3.46, 6.0, 6.56], [1.07, 6.59, 7.63], [1.88, 9.69, 7.57], [0.14, 8.46, 8.35], [2.62, 11.38, 8.22], [3.35, 7.29, 8.86], [4.18, 10.38, 8.8], [1.78, 10.96, 9.96], [0.89, 8.1, 10.38], [3.52, 8.74, 11.42], [4.36, 6.08, 11.46], [2.53, 10.67, 12.08], [0.0, 7.78, 12.08], [0.71, 9.48, 12.7], [1.56, 6.82, 12.74], [4.21, 7.44, 13.8], [3.39, 10.33, 14.15], [0.97, 10.95, 15.21], [1.83, 8.29, 15.25], [0.0, 7.11, 15.87], [2.53, 10.0, 15.87], [3.24, 5.93, 16.48], [4.1, 9.04, 16.52], [1.68, 9.67, 17.58], [0.86, 6.78, 17.93], [3.5, 7.4, 18.99], [4.36, 10.52, 19.03], [2.53, 9.33, 19.6], [0.0, 6.44, 19.65], [0.71, 8.14, 20.25], [1.56, 11.25, 20.25], [4.28, 6.14, 21.4], [3.23, 9.21, 21.72], [0.84, 9.46, 22.88], [1.79, 6.87, 22.68], [5.02, 5.63, 23.56], [2.47, 8.55, 23.37], [3.09, 10.25, 24.11], [4.11, 7.71, 24.06], [1.87, 7.76, 25.02], [2.09, 3.45, 43.82], [3.23, 2.1, 43.0], [1.3, 7.81, 43.15], [2.3, 9.37, 43.81], [2.51, 6.19, 43.07], [0.05, 6.08, 42.89], [2.11, 0.45, 42.88], [4.61, 0.42, 42.79], [4.61, 8.57, 42.5], [3.46, 10.33, 42.48], [1.28, 4.55, 42.35], [4.64, 3.27, 42.16], [2.08, 8.03, 41.36], [3.79, 6.66, 41.48], [0.96, 0.67, 41.2], [2.15, 2.59, 41.32], [2.31, 10.59, 40.8], [4.87, 10.56, 40.57], [2.5, 5.14, 40.67], [5.03, 5.1, 40.47], [4.39, 1.49, 40.16], [3.79, 3.44, 40.14], [1.1, 9.02, 39.82], [4.47, 7.8, 39.87], [1.84, 0.9, 39.16], [3.61, 11.33, 39.08], [1.19, 5.37, 38.8], [1.9, 7.27, 38.81], [2.43, 3.61, 38.5], [4.97, 3.53, 38.34], [2.44, 9.72, 38.33], [4.96, 9.64, 38.17], [4.42, 5.99, 37.87], [3.71, 7.91, 37.87], [1.17, 1.99, 37.57], [4.44, 0.83, 37.56], [1.9, 5.42, 36.81], [3.7, 4.25, 36.8], [1.18, 9.89, 36.5], [1.89, 0.26, 36.5], [2.43, 8.16, 36.21], [4.97, 8.08, 36.04], [2.44, 2.71, 36.03], [4.96, 2.63, 35.87], [4.42, 10.53, 35.58], [3.71, 0.9, 35.58], [1.17, 6.53, 35.28], [4.44, 5.37, 35.26], [1.9, 9.96, 34.51], [3.7, 8.8, 34.5], [1.18, 2.88, 34.2], [1.89, 4.8, 34.2], [2.43, 1.15, 33.91], [4.97, 1.07, 33.74], [2.44, 7.26, 33.74], [4.96, 7.18, 33.57], [4.42, 3.52, 33.28], [3.71, 5.44, 33.28], [1.17, 11.08, 32.98], [4.44, 9.92, 32.97], [1.9, 2.96, 32.21], [3.7, 1.79, 32.2], [1.18, 7.42, 31.9], [1.89, 9.35, 31.9], [2.43, 5.69, 31.61], [4.97, 5.61, 31.45], [2.44, 0.25, 31.44], [4.97, 0.15, 31.23], [4.44, 8.06, 30.93], [3.72, 9.96, 30.96], [1.09, 4.02, 30.7], [4.37, 2.86, 30.62], [1.94, 7.53, 29.91], [3.65, 6.32, 29.91], [1.26, 0.34, 29.62], [1.84, 2.29, 29.61], [2.51, 10.25, 29.32], [5.05, 10.16, 29.09], [2.35, 4.77, 29.24], [4.85, 4.7, 29.02], [4.68, 1.15, 28.43], [3.51, 3.08, 28.6], [1.23, 8.62, 28.29], [4.66, 7.19, 28.29], [2.15, 0.54, 27.61], [3.84, 10.78, 27.45], [0.92, 5.05, 27.37], [2.15, 6.72, 27.35], [2.08, 3.42, 27.06], [4.65, 3.34, 26.91], [2.61, 9.25, 26.98], [5.04, 9.12, 26.68], [4.91, 5.92, 25.85], [3.79, 7.54, 26.45], [0.76, 1.74, 26.75], [4.74, 0.24, 25.92]], "largest_force_eV_per_A": 0.029}, "run_times": ["structure search with the learned potential PET-MAD and D3 (176 atoms): 652 s on 16 vCPUs (AMD EPYC).", "r²SCAN+rVV10 potentials and edges of a bulk crystal in our DFT code, 2 runs (8 to 12 atoms): 10 s each on 16 vCPUs (Intel Xeon).", "HSE06 band edges of a bulk crystal in our DFT code, 2 runs (8 to 12 atoms): 7 to 11 s each on 16 vCPUs (AMD EPYC).", "r²SCAN+rVV10 relaxation of a slab in our DFT code, 3 runs (80 to 176 atoms): 80 to 2,730 s each on 16 vCPUs (AMD EPYC, Intel Xeon).", "r²SCAN+rVV10 single point of a slab in our DFT code, 3 runs (80 to 176 atoms): 72 to 217 s each on 16 vCPUs (Intel Xeon)."]}